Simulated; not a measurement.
{"formula": "SrB2O4", "space_group": "P2_1/c", "property": "lattice thermal conductivity", "of": {"temperature_K": 300}, "method": {"name": "the phonons' Boltzmann equation with three-phonon, four-phonon and isotope scattering, and wave-like tunnelling between branches, on forces from r²SCAN", "program": "The DFT code, phono3py 4.13 and FourPhonon 1.3, with our own scripts for the force constants", "known_error": "In our test of r²SCAN near 300 K on 44 crystals that are bonded in three dimensions, it lay typically 13% above single crystals' measured values and 50% above polycrystals', and one in ten was off by a factor of 2."}, "notes": ["The crystal is taken as perfectly ordered, and any mixing of its elements on one kind of site, as in a solid solution, would usually lower the conductivity, and greatly if their masses differ widely.", "The conductivity is a mean over directions, for the perfect lattice as it is at 0 K, whether or not that survives to this temperature.", "The force constants were fitted to the forces in 70 randomly displaced supercells, with Born charges found by perturbation theory with r²SCAN.", "The strongest bonds set the cubic forces' share, which says little of a loosely held atom.", "The carriers' medians are weighted by the heat that each mode carries, and that of the free path needn't be the product of the other two. These medians follow whichever modes still carry the heat, so more scattering can raise them.", "The carriers' speed along a direction is only its part that way, and the figures that name no direction are of the mean.", "Branches are counted from the lowest at each wavevector.", "The phonons' mesh has 189 wavevectors, and a listed mode's share of the heat is that of all its equivalent wavevectors together. The modes nearest Γ also stand for the longer waves that the mesh misses, so their shares, and those of the lowest frequencies, depend on the mesh.", "Tunnelling between branches is in the conductivity, and is left out of the shares of the heat and of the medians.", "An element's sites are numbered in the order in which the structure lists them.", "Wavevectors q are in the reciprocal axes of the conventional cell.", "The remaining notes are on the crystal's structure and ground state.", "The gap in r²SCAN is typically 20 to 30% too narrow, by our tests."], "values": {"conductivity_W_per_m_K": 7.8, "conductivity_by_axis_W_per_m_K": {"a": 5.9, "b": 7.3, "c": 11}, "principal_conductivities_W_per_m_K": [4.7, 7.3, 11], "isotopically_pure_conductivity_W_per_m_K": 7.9, "conductivity_in_100_nm_grains_W_per_m_K": 5.4, "conductivity_by_axis_within_one_100_nm_grain_W_per_m_K": {"a": 3.8, "b": 5.6, "c": 7.4}, "frequency_below_which_heat_is_carried_in_100_nm_grains_cm-1": {"50%": 109, "90%": 517}, "percent_of_heat_by_the_lowest_three_branches_in_100_nm_grains": 39, "lattice_thermal_diffusivity_mm2_per_s": 3.4, "isochoric_heat_capacity_MJ_per_m3_K": 2.31, "heat_carriers": {"median_free_path_nm": 33, "median_speed_km_per_s": 3.2, "median_lifetime_ps": 11, "percent_of_heat_capacity_that_carries_half_the_heat": 1.1}, "heat_carriers_along_the_best_direction": {"median_speed_km_per_s": 2.8, "median_lifetime_ps": 12, "percent_of_heat_capacity_that_carries_half_the_heat": 0.69}, "heat_carriers_along_the_worst_direction": {"median_speed_km_per_s": 2.1, "median_lifetime_ps": 15, "percent_of_heat_capacity_that_carries_half_the_heat": 0.4}, "frequency_below_which_heat_is_carried_cm-1": {"50%": 83, "90%": 415}, "percent_of_heat_by_frequency_cm-1": {"0 to 100": 60, "100 to 200": 18, "200 to 300": 6, "300 to 400": 5, "400 to 500": 3, "500 to 600": 2, "over 600": 5}, "percent_of_heat_by_branch": {"1": 18, "2": 20, "3": 16, "4": 5, "5": 5, "6": 3, "7 to 84": 33}, "modes_that_carry_the_most_heat": [{"branch": 3, "at": "q = (0, 0, 1/9)", "equivalent_wavevectors": 2, "frequency_cm-1": 61, "speed_km_per_s": 7.0, "lifetime_ps": 40, "percent_of_heat": 6.2}, {"branch": 2, "at": "q = (0, 0, 1/9)", "equivalent_wavevectors": 2, "frequency_cm-1": 38, "speed_km_per_s": 4.8, "lifetime_ps": 53, "percent_of_heat": 3.8}, {"branch": 3, "at": "q = (1/7, 0, −1/9)", "equivalent_wavevectors": 2, "frequency_cm-1": 74, "speed_km_per_s": 6.8, "lifetime_ps": 20, "percent_of_heat": 3.4}, {"branch": 2, "at": "q = (0, 1/3, 0)", "equivalent_wavevectors": 2, "frequency_cm-1": 51, "speed_km_per_s": 4.8, "lifetime_ps": 24, "percent_of_heat": 2.5}, {"branch": 3, "at": "q = (1/7, 0, 0)", "equivalent_wavevectors": 2, "frequency_cm-1": 58, "speed_km_per_s": 5.9, "lifetime_ps": 18, "percent_of_heat": 2.4}, {"branch": 2, "at": "q = (1/7, 1/3, 0)", "equivalent_wavevectors": 4, "frequency_cm-1": 58, "speed_km_per_s": 4.2, "lifetime_ps": 19, "percent_of_heat": 2.4}, {"branch": 1, "at": "q = (0, 0, 1/9)", "equivalent_wavevectors": 2, "frequency_cm-1": 30, "speed_km_per_s": 3.8, "lifetime_ps": 46, "percent_of_heat": 2.2}, {"branch": 5, "at": "q = (0, 1/3, 1/9)", "equivalent_wavevectors": 4, "frequency_cm-1": 94, "speed_km_per_s": 4.4, "lifetime_ps": 14, "percent_of_heat": 1.8}], "heat_capacity_weighted_anharmonic_linewidth_percent_of_frequency": 1.0, "cubic_forces_at_classical_thermal_displacements_percent_of_harmonic": 10, "four_phonon_percent_of_heat_carrying_phonons_scattering": 5, "tunnelling_percent_of_conductivity": 5}, "structure": {"cell": {"a": 5.369, "b": 11.353, "c": 4.893, "beta": 108.97}, "sites": [["Sr", "4e", 0.1872, 0.1037, 0.3277], ["B", "4e", 0.2711, 0.7289, 0.8001], ["B", "4e", 0.4623, 0.5846, 0.5508], ["O", "4e", 0.1106, 0.7377, 0.9951], ["O", "4e", 0.2908, 0.0108, 0.8607], ["O", "4e", 0.3668, 0.6084, 0.7917], ["O", "4e", 0.4983, 0.69, 0.4071]], "relaxed_in": "r²SCAN", "starting_structure": "a guess, made by putting other elements into another crystal's structure, and relaxing or resizing it with learned potentials"}, "ground_state": {"method": "r²SCAN", "program": "dft", "energy_above_hull_meV_per_atom": 0, "magnetic_order": "none"}, "notes_on_the_results": {"notes": ["The direction of the lowest principal value lies 6° from the normal to b and c.", "The conductivity would be 5% higher without four-phonon scattering, and unchanged in the relaxation-time approximation.", "Our own correction for the longest sound waves, which phono3py's mesh samples poorly, gives 15% of the conductivity.", "The grains' walls are taken to scatter every phonon. The conductivity in grains includes 0.40 W/(m K) of tunnelling, which was calculated again with the walls' scattering added to the modes' widths. The values by axis within one grain include tunnelling.", "Tunnelling isn't calculated again for the mean values without four-phonon scattering and with one isotope of each element, but is held at 0.40 W/(m K).", "By the fitted force constants, the lowest optical mode at Γ is 88 cm⁻¹, with 54% of its kinetic energy on Sr, 35% on O (12% on O4 and 11% on O1) and 11% on B; and the lowest mode of the waves that double the cell, at q = (0, 1/2, 0), is 50 cm⁻¹, with 53% of its kinetic energy on Sr, 35% on O and 11% on B. A mode can be low because its atoms are heavy, so these shares needn't show which atom is held most loosely.", "A separate calculation of its harmonic spectrum, by frozen waves, found no imaginary mode at its own wavevectors."]}, "run_times": {"this_property": ["Drawing of randomly displaced supercells: 3 s on 4 vCPUs (Intel Xeon).", "r²SCAN single point, 70 runs: from 6 s (112 atoms, 2 k-points) to 26 s (140 atoms, 2×2×2 k-mesh) on 16 vCPUs, summing to 14 min.", "r²SCAN single point, 4 runs (84 atoms, 2 k-points): 10 to 13 s each on 4 vCPUs (AMD EPYC), summing to 44 s.", "r²SCAN DFPT permittivity and Born charges with their ground state (28 atoms, 40 k-points, further k-points of its own for the field's response): 10 s on 16 vCPUs (AMD EPYC).", "phono3py and FourPhonon, phonon Boltzmann transport with three-phonon scattering and randomly sampled four-phonon processes, after a fit of force constants to given forces (28 atoms, 189 three-phonon q-points): 7.6 min on 16 vCPUs (AMD EPYC).", "Together these used 5.9 vCPU-hours."]}}